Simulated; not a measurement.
{"title": "Ordered monolayers of R–SH (R = 11-aminoundecyl) on bare anatase TiO₂(101)", "method": "Plane-wave PAW DFT in VASP 6.6.1, at 0 K with no vibrations. rev-vdW-DF2 relaxed the structures, and r²SCAN+rVV10, optB88-vdW and BEEF-vdW are single points on those. The three vdW-DFs use VASP's recommended PAW datasets at 500 eV, and r²SCAN+rVV10 harder ones at 600 eV. The single points have real-space projectors, a dipole correction and on a metal a finer mesh of k-points than the relaxations. Smearing is Gaussian, of 0.15 eV on a metal and otherwise 0.03, and energies are extrapolated to none. At each density, rigid molecules with extended chains were packed from random starts, the learned potential PET-MAD-S with D3 relaxed and varied the best of those, and DFT relaxed the lowest few. The free molecule is the lowest of up to four conformers, with its chain extended. A second search on the potential began from the lowest arrangements of the heads and their protons that it had found with ethyl tails.", "known_errors": "This kind of calculation missed our marks against measured monolayers, each of which was compared at its measured density, or else at the one with the lowest energy per molecule. For 33 layers the change of work function was off by 0.5 to 0.6 eV (69 to 87%, by the functional), mostly too negative, which is about as poor as guessing one value. Only 8 of those were measured from a clean face, and there rev-vdW-DF2 was off by 0.4 eV (56%). The tilts of 22 were off by 23° (109%), mostly too large. The thicknesses of 13 were off by 18%, and the densities of 18 by 19%, both mostly too small. The energies are unchecked. A second, harder search of 55 random layers found a packing over 0.1 eV lower for 3 of them, by up to 0.3 eV (16%). It moved their changes of work function, which depend strongly on the packing, by about 0.14 eV (12%) on average, and by up to 1.6 eV. Finer k-points moved 16 layers' energies by at most 0.02 eV (0.3% on average). The layer is a perfect crystal with at most three molecules in its cell, on a flat face. So small a cell can space the heads unevenly, which overstates a layer's crowding. A real layer has disordered chains, domains and pinholes, and may rebuild the face, as thiolates do on Cu, Ag and Au by binding adatoms. The search started from the stated form of the head, with acidic protons free to move, so another form may be lower. No barrier to forming the layer, or to its falling apart, was calculated. The energies leave out the entropy that a gas loses on binding, and any solvent, so they don't by themselves say which density forms. ", "face": {"name": "bare anatase TiO₂(101)", "made": "The slab was cut from the bulk crystal, with 4 corrugated layers, of which the lowest is held. Its back is bare and relaxed. It keeps the lattice constants of r²SCAN+rVV10, and was relaxed again in each layer's own cell."}, "molecule": {"formula": "C₁₁H₂₅NS", "smiles": "SCCCCCCCCCCCN", "R": "11-aminoundecyl"}, "equation": "R–SH → RS* + H*", "notation": "* marks what is on the face, and a negative energy is downhill from the clean face and the gas. The H* is on one of the face's anions. A tilt is from the face's normal, and the thickness runs from the clean face's highest atom to each molecule's highest, both other than H, and is averaged over the cell's molecules. The change of work function is that of the vacuum level over the face, against that under the slab. It leaves out band bending.", "layers": [{"molecules_per_nm²": 5.17, "area_per_molecule_Å²": 19.3, "molecules_in_the_cell": 2, "k_points": "3×3", "energy_of_the_equation_per_molecule_eV": {"rev-vdW-DF2": -1.72, "r²SCAN+rVV10": -1.85, "optB88-vdW": -2.2, "BEEF-vdW": -1.02}, "energy_per_area_in_rev-vdW-DF2_eV_per_nm²": -8.9, "change_of_work_function_eV": {"rev-vdW-DF2": -1.21, "r²SCAN+rVV10": -1.19, "optB88-vdW": -1.2, "BEEF-vdW": -1.15}, "tilt_of_each_tail_degrees": [31, 30], "thickness_Å": 15.0, "gauche_bonds_within_the_cell's_tails": 0, "each_molecule's_bonds_to_the_face_Å": ["S–Ti 2.47", "S–Ti 2.73"], "packings_relaxed_with_the_potential": 458, "DFT's_other_packings_above_it_eV_per_molecule": [0.02, 0.05], "notes_on_the_results": {"doubts": ["Protons moved as it relaxed. In each cell the molecules have given 1 to the face, where by the equation they give 2. The values are of the relaxed structure."]}}, {"molecules_per_nm²": 3.45, "area_per_molecule_Å²": 29.0, "molecules_in_the_cell": 2, "k_points": "2×3", "energy_of_the_equation_per_molecule_eV": {"rev-vdW-DF2": -1.67, "r²SCAN+rVV10": -1.75, "optB88-vdW": -2.13, "BEEF-vdW": -1.27}, "energy_per_area_in_rev-vdW-DF2_eV_per_nm²": -5.7, "change_of_work_function_eV": {"rev-vdW-DF2": -0.56, "r²SCAN+rVV10": -0.54, "optB88-vdW": -0.56, "BEEF-vdW": -0.52}, "tilt_of_each_tail_degrees": [52, 50], "thickness_Å": 11.4, "gauche_bonds_within_the_cell's_tails": 0, "each_molecule's_bonds_to_the_face_Å": ["S–Ti 2.75", "S–Ti 2.44"], "packings_relaxed_with_the_potential": 455, "DFT's_other_packings_above_it_eV_per_molecule": [0.04, 0.14], "notes_on_the_results": {"doubts": ["Protons moved as it relaxed. In each cell the molecules have given 1 to the face, where by the equation they give 2. The values are of the relaxed structure."]}}, {"molecules_per_nm²": 2.58, "area_per_molecule_Å²": 38.7, "molecules_in_the_cell": 1, "k_points": "3×3", "energy_of_the_equation_per_molecule_eV": {"rev-vdW-DF2": -1.73, "r²SCAN+rVV10": -1.83, "optB88-vdW": -2.2, "BEEF-vdW": -1.33}, "energy_per_area_in_rev-vdW-DF2_eV_per_nm²": -4.5, "change_of_work_function_eV": {"rev-vdW-DF2": -1.07, "r²SCAN+rVV10": -1.1, "optB88-vdW": -1.07, "BEEF-vdW": -1.07}, "tilt_of_each_tail_degrees": [63], "thickness_Å": 8.5, "gauche_bonds_within_the_cell's_tails": 0, "each_molecule's_bonds_to_the_face_Å": ["S–Ti 2.70"], "packings_relaxed_with_the_potential": 216, "DFT's_other_packings_above_it_eV_per_molecule": [0.01, 0.24], "doubts": ["Some of these results are doubtful; see the notes after them."], "notes_on_the_results": {"doubts": ["Protons moved as it relaxed. In each cell the molecules have given none to the face, where by the equation they give 1. The values are of the relaxed structure."]}}], "between_the_densities": {"molecules_per_nm²_with_the_lowest_energy_per_molecule": {"rev-vdW-DF2": 2.58, "r²SCAN+rVV10": 5.17, "optB88-vdW": 2.58, "BEEF-vdW": 2.58}, "one_density_is_within_0.05_eV_of_the_lowest_in_every_method": true, "energy_of_each_added_molecule_eV": {"from 2.58 to 3.45 per nm²": {"rev-vdW-DF2": -1.5, "r²SCAN+rVV10": -1.5, "optB88-vdW": -1.9, "BEEF-vdW": -1.1}, "from 3.45 to 5.17 per nm²": {"rev-vdW-DF2": -1.8, "r²SCAN+rVV10": -2.1, "optB88-vdW": -2.3, "BEEF-vdW": -0.5}}, "note": "An added molecule's energy is a small difference between two layers, which magnifies their errors several times."}, "structure_of_one_layer": {"molecules_per_nm²": 5.17, "cell_Å": [[1.888, 5.124, 0.0], [-7.55, 0.0, 0.0], [0.0, 0.0, 48.0]], "atoms_Å": ["O -3.78 1.53 1.00 held", "Ti -3.78 3.12 1.88 held", "O -5.66 3.63 1.66 held", "O -3.78 5.08 2.40 held", "Ti -3.78 0.34 2.41 held", "O -3.78 2.17 3.38 held", "O -5.66 5.03 4.48", "Ti -0.00 1.65 5.33", "O -5.66 2.07 5.39", "O -0.00 3.56 5.98", "Ti -5.66 3.94 6.06", "O -0.00 0.63 6.89", "O -5.67 3.55 8.03", "Ti 0.00 0.22 8.85", "O -5.66 0.61 8.92", "O -0.00 2.10 9.54", "Ti -5.66 2.49 9.61", "O -5.66 4.29 10.42", "O -5.65 2.08 11.55", "Ti -5.63 3.90 12.41", "O 0.01 4.34 12.50", "O 0.03 0.66 13.13", "Ti -5.64 1.14 13.16", "O -5.65 2.81 13.93", "O -0.00 1.53 1.00 held", "Ti -0.00 3.12 1.88 held", "O -1.89 3.63 1.66 held", "O -0.00 5.08 2.40 held", "Ti -0.00 0.34 2.41 held", "O -0.00 2.17 3.38 held", "O -1.89 5.03 4.48", "Ti -3.78 1.65 5.32", "O -1.89 2.07 5.39", "O -3.78 3.57 5.98", "Ti -1.89 3.93 6.08", "O -3.77 0.63 6.89", "O -1.89 3.55 8.05", "Ti -3.77 0.22 8.81", "O -1.89 0.62 8.94", "O -3.77 2.11 9.52", "Ti -1.89 2.46 9.68", "O -1.86 4.32 10.43", "O -1.92 2.13 11.63", "Ti -1.90 3.96 12.31", "O -3.76 4.29 12.47", "O -3.78 0.66 13.16", "Ti -1.86 1.00 13.27", "O -1.81 2.87 14.01", "S -1.89 0.09 15.57", "C -2.51 1.49 16.58", "C -2.88 1.12 18.02", "C -3.25 2.37 18.81", "C -3.61 2.13 20.28", "C -3.99 3.42 21.00", "C -4.30 3.25 22.49", "C -4.70 4.56 23.17", "C -5.00 4.42 24.66", "C -5.40 5.74 25.31", "C -5.68 5.64 26.81", "C -6.01 6.99 27.45", "N -6.15 7.00 28.91", "H -3.37 1.94 16.06", "H -1.72 2.26 16.61", "H -3.72 0.39 18.01", "H -2.04 0.60 18.50", "H -2.41 3.09 18.76", "H -4.10 2.89 18.31", "H -4.44 1.40 20.35", "H -2.75 1.65 20.80", "H -3.16 4.15 20.90", "H -4.85 3.88 20.50", "H -3.43 2.81 23.01", "H -5.12 2.51 22.61", "H -5.58 4.98 22.65", "H -3.89 5.30 23.03", "H -5.81 3.68 24.80", "H -4.12 4.00 25.18", "H -6.29 6.15 24.80", "H -4.59 6.48 25.15", "H -4.80 5.22 27.33", "H -6.51 4.93 27.00", "H -6.94 7.39 27.01", "H -5.22 7.71 27.19", "H -6.89 6.35 29.20", "H -5.27 6.65 29.31", "S -5.76 0.10 15.68", "C -6.25 1.58 16.62", "C -6.64 1.27 18.06", "C -7.02 2.54 18.82", "C -7.39 2.29 20.29", "C -7.77 3.57 21.03", "C -8.08 3.36 22.51", "C -8.48 4.65 23.23", "C -8.77 4.44 24.72", "C -9.17 5.73 25.44", "C -9.50 5.53 26.92", "C -9.86 6.83 27.63", "N -10.36 6.57 28.99", "H -7.07 2.07 16.07", "H -5.40 2.27 16.58", "H -7.49 0.56 18.06", "H -5.81 0.75 18.57", "H -6.18 3.26 18.77", "H -7.86 3.04 18.31", "H -8.22 1.57 20.34", "H -6.53 1.81 20.80", "H -6.94 4.31 20.93", "H -8.64 4.04 20.52", "H -7.21 2.91 23.01", "H -8.90 2.62 22.60", "H -9.37 5.09 22.74", "H -7.67 5.40 23.11", "H -9.58 3.69 24.83", "H -7.88 4.01 25.21", "H -10.04 6.18 24.93", "H -8.36 6.47 25.34", "H -8.64 5.05 27.44", "H -10.34 4.82 27.02", "H -10.66 7.34 27.07", "H -8.98 7.50 27.62", "H -9.72 5.95 29.49", "H -10.40 7.44 29.53", "H -5.15 4.75 15.57", "H -1.40 3.35 14.77"]}, "run_times": ["rev-vdW-DF2 relaxation of a molecule in VASP, with the learned potential PET-MAD-S choosing the steps, 3 runs (38 atoms): 354 to 620 s each on 32 vCPUs (AMD EPYC, Intel Xeon).", "single points of a molecule in VASP, in rev-vdW-DF2, optB88-vdW, BEEF-vdW (38 atoms): 423 s on 32 vCPUs (AMD EPYC).", "single points of a molecule in VASP, in r²SCAN+rVV10 (38 atoms): 360 s on 32 vCPUs (AMD EPYC).", "search over packings with the learned potential PET-MAD-S and D3, 12 runs (66 to 148 atoms): 519 to 1,892 s each on 32 vCPUs (AMD EPYC, Intel Xeon).", "rev-vdW-DF2 relaxation in VASP, with the learned potential PET-MAD-S choosing the steps, 12 runs (72 to 148 atoms): 538 to 2,510 s each on 32 vCPUs (AMD EPYC, Intel Xeon).", "rev-vdW-DF2 relaxation in VASP, with the learned potential PET-MAD-S choosing the steps, 3 runs (48 atoms): 794 to 5,595 s each on 16 vCPUs (AMD EPYC).", "single points in VASP, in rev-vdW-DF2, optB88-vdW, BEEF-vdW, 4 runs (72 to 148 atoms): 491 to 1,092 s each on 32 vCPUs (AMD EPYC).", "single points in VASP, in r²SCAN+rVV10, 5 runs (48 to 148 atoms): 847 to 2,385 s each on 32 vCPUs (AMD EPYC).", "single points in VASP, in rev-vdW-DF2, with spin, 3 runs (86 to 148 atoms): 892 to 1,128 s each on 32 vCPUs (AMD EPYC).", "single points in VASP, in rev-vdW-DF2, optB88-vdW, BEEF-vdW (48 atoms): 981 s on 16 vCPUs (AMD EPYC).", "search over packings with the learned potential PET-MAD-S and D3, 6 runs (57 to 86 atoms): 219 to 557 s each on 16 vCPUs (AMD EPYC, Intel Xeon)."]}